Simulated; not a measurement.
{"material": "Pm-3m ScAl₃(100) on P-4m2 HgCdTe₂(001) [zincblende (100)]", "family": "metals on semiconductors and insulators", "design": {"substrate": "HgCdTe2", "film": "ScAl3", "fit": 1}, "method": "One abrupt interface between two stoichiometric slabs in vacuum, at 0 K, with the film strained to the substrate. Indices are on the axes of each space group's standard setting. Each crystal was relaxed beforehand in r²SCAN+rVV10 in VASP. The learned potential PET-MAD ranked its faces and endings, and with D3 chose the arrangement, and but for magnetic metals and some other magnets set the film's thinning and inner displacements and each slab's far face, which DFT holds as they are. r²SCAN+rVV10 in our DFT code (PAW, 480 eV, dipole correction) relaxed up to 6 Å on each side of the interface, and the same atoms of each slab alone, for up to three pairs of endings. The values are those of the pair with the highest work of separation less the cost of its two cuts, which is the potential's less what the bare slabs gain in DFT. Band edges are those of the unstrained bulk crystals in HSE06, plus any spin–orbit shift from r²SCAN in VASP, lined up by the atoms' potentials in each slab's middle, and followed to the interface along any field there.", "check_against_measurements": {"summary": "The barriers were compared with published measurements on 249 pairs, whatever face was measured and with a pair's two barriers related by its measured gap, and were 0.45 eV off for electrons and 0.53 for holes (root mean square), with the largest misses on wide gaps. Their differences between two substrates under one metal beat predicting none, though for electrons only narrowly without the gaps of over 5 eV, but those between two metals on one substrate didn't: they were 0.44 eV off against 0.38, though 70% of those measured at 0.2 eV or more had the right sign. The works were compared with those of 62 pairs, mostly from liquid drops on ceramics or glass and then raised by 28% (the median by which the solid metals' calculated surface energies exceed their liquids' measured surface tensions), and were 0.76 J/m² too high on average, most of all on nitrides, SiC and diamond, and their differences were worse than predicting none (1.04 against 0.54 J/m²). The dipole is unchecked. Where two metals' barriers were calculated to differ by 0.65 eV or more, the measured difference was typically a third of that, so a ranking of metals is the calculation's, and may not hold in real contacts. The 25 electron barriers that were calculated at 0.6 eV or less, with 1.5 eV or more for holes, were 0.5 eV too low on average. About a fifth of the library was added after this comparison: most of its magnets, ordered alloys and semimetals, every crystal of over 24 atoms, and those with Pr, Nd or a noble gas. Eleven electron barriers with those metals, seven of them Cr's, were then 0.77 eV off, or 0.43 without Cr on BN, which was 2.2 eV too low. Three more were stopped unfinished.", "properties": {"electron barrier": {"bar": "missed, with an error in a change of substrate of 0.63 eV, against a bar of 0.40 and 1.31 for predicting no change", "least_change_taken_as_resolved": "0.65 eV"}, "hole barrier": {"bar": "missed, with an error in a change of substrate of 0.80 eV, against a bar of 0.40 and 1.71 for predicting no change", "least_change_taken_as_resolved": "0.8 eV"}}, "failed": {"a barrier's change between two metals on one substrate": "an error of 0.44 eV, against a bar of 0.40 and 0.38 for predicting no change", "work of separation": "an error in a change of 1.04 J/m², against a bar of 0.45 and 0.54 for predicting no change"}}, "warnings": ["Spin–orbit coupling may close or invert HgCdTe₂'s gap, which these edges don't allow for, so they may be out by a few tenths of an eV.", "Under this face, HgCdTe₂'s ordered cell has planes with unlike shares of Hg and Cd, where a random alloy's are alike. So its bare levels and the values belong to this ordering and ending, and needn't be the alloy's.", "HgCdTe₂ is a small ordered cell, which stands for a crystal whose mixed atoms are usually disordered. Its gap and band edges may differ from a random one's by a few tenths of an eV.", "Nothing tests how far the two crystals would react in time, or whether this interface could be grown. Other faces, endings or oxygen contents can give very different values."], "caution": "Some of these results are doubtful; see the notes after them.", "substrate": {"formula": "HgCdTe2", "space_group": "P-4m2", "lattice_lengths_A": [4.609, 4.609, 6.555], "face": "(001)", "cells_in_the_ending": 2, "outer_planes_before_relaxing": "Hg, Te₂ at 1.6 Å", "on_the_relaxed_bare_face": "each element's outermost atom lies at a depth of 0.0 Å for Hg, 0.1 Å for Te and 1.8 Å for Cd", "hse06_gap_eV": 0.43, "r2scan_rvv10_gap_without_spin_orbit_coupling_eV": 0.29, "spin_orbit_coupling_included": true, "bare_ionisation_energy_eV": 5.04, "bare_electron_affinity_eV": 4.6}, "film": {"formula": "ScAl3", "space_group": "Pm-3m", "lattice_lengths_A": [4.079, 4.079, 4.079], "face": "(100)", "cells_in_the_ending": 1, "outer_planes_before_relaxing": "ScAl, Al₂ at 2.0 Å", "on_the_relaxed_bare_face": "each element's outermost atom lies at a depth of 0.0 Å for Sc and 0.1 Å for Al", "note": "The lattice lengths are the unstrained crystal's, and the bare levels the strained film's.", "bare_work_function_eV": 3.84}, "fit": "5 cells of ScAl₃(100) on 4 of HgCdTe₂(001), with [02-1] along [010], in 85.0 Å² and 124 atoms; the film is strained by +1.1% and +1.1% in the plane and −0.4% along its normal", "values": {"electron_barrier_eV": -0.31, "hole_barrier_eV": 0.74, "work_of_separation_J_per_m2": 1.08, "shortest_distance_across_A": 2.7, "interface_dipole_eV": -0.46}, "standard_errors": {"electron_barrier_eV": 0.31, "hole_barrier_eV": 0.31, "interface_dipole_eV": 0.31}, "definitions": {"electron_barrier_eV": "The substrate's conduction edge less the Fermi level.", "hole_barrier_eV": "The Fermi level less the substrate's valence edge.", "work_of_separation_J_per_m2": "The energy to part the interface into two relaxed slabs, with the film still strained.", "shortest_distance_across_A": "The shortest distance between an atom of the substrate and one of the film.", "interface_dipole_eV": "How far joining raises the film's levels against the substrate's, from where a common vacuum level puts them.", "standard_errors": "Rough allowances for tied endings, a field in a slab, charge in r²SCAN's bands or a semimetal's gap on the k-mesh. They aren't statistical, and leave out the method's own error."}, "search": ["the learned potential PET-MAD, with D3's dispersion, relaxed 32 placings of 2 pairs of endings, and has a work of separation of 1.17 J/m² for this one", "HgCdTe₂(001) is made neutral by a partly filled outer plane, and ends, before relaxing and in 2 cells of its face, in Hg, Te₂ at 1.6 Å", "ScAl₃ ends, before relaxing and in one cell of its face, in ScAl, Al₂ at 2.0 Å", "HgCdTe₂'s indices are on its ordered cell's axes, and its (001) is the (100) face of its parent zincblende"], "other_endings": ["in the same DFT with ScAl₃ ending in Al₂, ScAl at 2.0 Å, which ranks 0.14 J/m² behind: electron barrier −0.22 eV, hole barrier 0.65 eV, dipole +0.09 eV and work of separation 0.96 J/m², with a bare work function of 4.48 eV for ScAl₃ and Al–Hg nearest across (its joined cell's furthest atom, of Hg, moved 3.45 Å; less sure, for charge in r²SCAN's own bands, a negative barrier, a rearranged joined cell and a rearranged bare slab)"], "bonding": "shortest distance across 2.70 Å (Al–Hg, the film's atom first); contacts within 1.17 times their covalent radii and 0.7 Å of both atoms' shortest: Al–Hg 2.4 per nm² at 2.70–2.86 Å, Al–Te 4.7 per nm² at 2.81–3.03 Å, Sc–Hg 3.5 per nm² at 2.83–3.19 Å, Sc–Te 8.2 per nm² at 2.87–3.14 Å", "structure": {"cell_A": [[0.0, 9.218, 0.0], [-9.218, 0.0, 0.0], [0.0, 0.0, 50.4]], "symbols": "Hg Te Te Cd Cd Te Te Hg Hg Te Te Cd Cd Te Te Hg Hg Te Te Cd Cd Te Te Hg Hg Te Te Cd Cd Te Te Hg Hg Te Te Cd Cd Te Te Hg Hg Te Te Cd Cd Te Te Hg Hg Te Te Cd Cd Te Te Hg Hg Te Te Cd Cd Te Te Hg Al Al Sc Al Al Al Sc Al Al Al Sc Al Al Al Sc Al Al Al Sc Al Al Al Sc Al Al Al Sc Al Al Al Sc Al Al Al Sc Al Al Al Sc Al Al Al Sc Al Al Al Sc Al Al Al Sc Al Al Al Sc Al Al Al Sc Al", "substrate_atoms": 64, "positions_from_the_learned_potential_A": [[-9.22, 0.0, 7.24], [-9.22, 6.58, 7.35], [-0.0, 2.63, 7.36], [-6.91, 2.3, 9.05], [-6.92, 6.9, 9.05], [-6.9, 4.6, 10.68], [-2.32, 4.6, 10.68], [0.0, 0.0, 12.33], [0.0, 4.61, 12.33], [-0.0, 6.91, 13.98], [0.0, 2.3, 13.98], [-6.91, 2.3, 15.61], [-6.91, 6.91, 15.61], [-6.91, 4.61, 17.24], [-2.3, 4.61, 17.24], [0.0, 0.0, 18.89], [0.0, 4.61, 18.89], [-0.0, 6.91, 20.53], [0.0, 2.3, 20.53], [-6.91, 2.3, 22.16], [-6.91, 6.91, 22.16], [-6.91, 4.61, 23.8], [-2.3, 4.61, 23.8], [0.0, 0.0, 25.44], [0.0, 4.61, 25.44], [-0.06, 6.94, 27.15], [-9.08, 2.28, 27.12], [-6.74, 2.81, 28.76], [-7.05, 7.61, 28.68], [-5.94, 6.51, 31.08], [-2.08, 4.52, 30.11], [-8.33, 3.89, 30.74], [-4.61, 4.61, 7.24], [-4.61, 1.98, 7.35], [-4.61, 7.24, 7.36], [-2.3, 6.91, 9.05], [-2.31, 2.3, 9.05], [-2.29, 9.21, 10.68], [-6.93, 9.21, 10.68], [-4.61, 4.61, 12.33], [-4.61, 0.0, 12.33], [-4.61, 2.3, 13.98], [-4.61, 6.91, 13.98], [-2.3, 6.91, 15.61], [-2.3, 2.3, 15.61], [-2.3, 0.0, 17.24], [-6.91, 0.0, 17.24], [-4.61, 4.61, 18.89], [-4.61, 0.0, 18.89], [-4.61, 2.3, 20.53], [-4.61, 6.91, 20.53], [-2.3, 6.91, 22.16], [-2.3, 2.3, 22.16], [-2.3, 0.0, 23.8], [-6.91, 0.0, 23.8], [-4.61, 4.61, 25.44], [-4.61, 0.0, 25.44], [-4.54, 2.28, 27.11], [-4.74, 6.96, 27.13], [-2.42, 6.97, 28.7], [-2.19, 2.03, 28.69], [-2.51, 9.08, 30.63], [-7.69, 0.55, 30.71], [-4.64, 3.24, 30.81], [-6.02, 6.69, 43.16], [-6.94, 3.92, 43.16], [-7.87, 5.76, 41.08], [-5.1, 4.84, 41.14], [-6.02, 6.69, 39.06], [-6.95, 3.92, 39.06], [-7.87, 5.77, 37.05], [-5.1, 4.84, 37.02], [-5.99, 6.68, 35.02], [-6.95, 3.9, 35.03], [-7.9, 5.71, 33.05], [-5.1, 4.82, 33.18], [-2.34, 8.53, 43.16], [-3.26, 5.77, 43.16], [-4.18, 7.61, 41.08], [-1.42, 6.69, 41.14], [-2.33, 8.53, 39.06], [-3.26, 5.76, 39.06], [-4.17, 7.63, 37.04], [-1.42, 6.7, 37.04], [-2.32, 8.57, 34.95], [-3.24, 5.79, 35.0], [-4.05, 7.63, 32.9], [-1.35, 6.68, 33.13], [-4.18, 3.0, 43.16], [-5.1, 0.23, 43.16], [-6.03, 2.08, 41.08], [-3.26, 1.16, 41.14], [-4.18, 3.0, 39.06], [-5.1, 0.23, 39.06], [-6.03, 2.06, 37.03], [-3.26, 1.16, 37.02], [-4.19, 2.99, 35.01], [-5.1, 0.23, 34.92], [-6.13, 2.07, 32.89], [-3.32, 1.26, 33.03], [-0.49, 4.85, 43.16], [-1.41, 2.08, 43.16], [-2.34, 3.92, 41.08], [-8.79, 3.0, 41.14], [-0.49, 4.85, 39.06], [-1.42, 2.08, 39.06], [-2.34, 3.92, 37.05], [-8.8, 2.98, 37.02], [-0.52, 4.85, 35.05], [-1.46, 2.05, 34.98], [-2.32, 3.99, 32.92], [-8.84, 3.0, 33.25], [-7.87, 1.16, 43.16], [-8.79, 7.61, 43.16], [-0.49, 0.23, 41.08], [-6.95, 8.53, 41.14], [-7.87, 1.16, 39.06], [-8.79, 7.61, 39.06], [-0.49, 0.23, 37.05], [-6.94, 8.52, 37.02], [-7.89, 1.13, 34.97], [-8.77, 7.64, 34.98], [-0.51, 0.22, 32.8], [-6.9, 8.45, 33.03]], "relaxed_positions_A": [[-9.22, 0.0, 7.24], [-9.22, 6.58, 7.35], [-0.0, 2.63, 7.36], [-6.91, 2.3, 9.05], [-6.92, 6.9, 9.05], [-6.9, 4.6, 10.68], [-2.32, 4.6, 10.68], [0.0, 0.0, 12.33], [0.0, 4.61, 12.33], [0.0, 6.91, 13.98], [0.0, 2.3, 13.98], [-6.91, 2.3, 15.61], [-6.91, 6.91, 15.61], [-6.91, 4.61, 17.24], [-2.3, 4.61, 17.24], [0.0, 0.0, 18.89], [0.0, 4.61, 18.89], [0.0, 6.91, 20.53], [0.0, 2.3, 20.53], [-6.91, 2.3, 22.16], [-6.91, 6.91, 22.16], [-6.91, 4.61, 23.8], [-2.3, 4.61, 23.8], [0.0, 0.0, 25.44], [0.0, 4.61, 25.44], [-0.01, 6.94, 27.12], [-9.09, 2.27, 27.09], [-6.72, 2.93, 28.79], [-7.05, 7.7, 28.71], [-5.92, 6.47, 31.02], [-2.02, 4.54, 30.1], [-8.34, 3.93, 30.74], [-4.61, 4.61, 7.24], [-4.61, 1.98, 7.35], [-4.61, 7.24, 7.36], [-2.3, 6.91, 9.05], [-2.31, 2.3, 9.05], [-2.29, 9.21, 10.68], [-6.93, 9.21, 10.68], [-4.61, 4.61, 12.33], [-4.61, 0.0, 12.33], [-4.61, 2.3, 13.98], [-4.61, 6.91, 13.98], [-2.3, 6.91, 15.61], [-2.3, 2.3, 15.61], [-2.3, 0.0, 17.24], [-6.91, 0.0, 17.24], [-4.61, 4.61, 18.89], [-4.61, 0.0, 18.89], [-4.61, 2.3, 20.53], [-4.61, 6.91, 20.53], [-2.3, 6.91, 22.16], [-2.3, 2.3, 22.16], [-2.3, 0.0, 23.8], [-6.91, 0.0, 23.8], [-4.61, 4.61, 25.44], [-4.61, 0.0, 25.44], [-4.58, 2.29, 27.06], [-4.74, 6.95, 27.11], [-2.39, 6.97, 28.66], [-2.23, 2.07, 28.67], [-2.53, 9.08, 30.56], [-7.7, 0.6, 30.71], [-4.63, 3.33, 30.81], [-6.02, 6.69, 43.2], [-6.94, 3.93, 43.2], [-7.87, 5.77, 41.12], [-5.1, 4.85, 41.18], [-6.02, 6.69, 39.11], [-6.95, 3.92, 39.11], [-7.87, 5.77, 37.06], [-5.1, 4.85, 37.05], [-6.0, 6.69, 35.03], [-6.95, 3.9, 35.04], [-7.89, 5.74, 33.03], [-5.1, 4.84, 33.2], [-2.34, 8.54, 43.2], [-3.26, 5.77, 43.2], [-4.18, 7.61, 41.12], [-1.42, 6.69, 41.18], [-2.34, 8.54, 39.11], [-3.26, 5.77, 39.11], [-4.18, 7.63, 37.05], [-1.42, 6.7, 37.07], [-2.32, 8.57, 34.98], [-3.24, 5.79, 35.02], [-4.08, 7.65, 32.89], [-1.37, 6.69, 33.15], [-4.18, 3.01, 43.2], [-5.1, 0.24, 43.2], [-6.03, 2.08, 41.12], [-3.26, 1.16, 41.18], [-4.18, 3.01, 39.11], [-5.1, 0.24, 39.11], [-6.02, 2.07, 37.06], [-3.26, 1.16, 37.05], [-4.18, 3.0, 35.03], [-5.09, 0.24, 34.96], [-6.08, 2.08, 32.89], [-3.3, 1.25, 33.08], [-0.49, 4.85, 43.2], [-1.41, 2.08, 43.2], [-2.34, 3.92, 41.12], [-8.79, 3.0, 41.18], [-0.49, 4.85, 39.11], [-1.42, 2.08, 39.11], [-2.33, 3.93, 37.08], [-8.79, 3.0, 37.06], [-0.51, 4.85, 35.04], [-1.44, 2.07, 35.01], [-2.34, 3.97, 32.93], [-8.83, 3.01, 33.23], [-7.87, 1.16, 43.2], [-8.79, 7.61, 43.2], [-0.49, 0.24, 41.12], [-6.95, 8.53, 41.18], [-7.87, 1.16, 39.11], [-8.79, 7.61, 39.11], [-0.49, 0.23, 37.06], [-6.94, 8.53, 37.05], [-7.88, 1.14, 34.98], [-8.79, 7.63, 35.0], [-0.53, 0.21, 32.8], [-6.92, 8.48, 33.05]], "largest_force_eV_per_A": 0.017}, "notes_on_the_results": {"known_limit": "Against measurements of liquid metals on crystals with a gap, this method's works of separation did worse than predicting no change. They are those of ideal, clean faces, and can be many times the measured ones, above all on diamond, SiC and nitrides. ", "warnings": ["HgCdTe₂'s bare levels, and so the dipole, are those of its partly filled plane, and may be far from a real surface's. So may the line-up, where the crystals hardly bond.", "The Fermi level has reached r²SCAN's own conduction band, whose carriers hold it back, so the barriers are less sure. The edges are read just behind the relaxed atoms.", "A negative barrier's size isn't reliable, since the edges were corrected after the charge had settled, and the k-mesh misses the band's extremum. It means that there is little or no barrier, and that the other is about the gap.", "The joined cell has rearranged, moving an atom of Hg in HgCdTe₂ by 3.5 Å, and another search could end elsewhere.", "Alone, the slab of HgCdTe₂ has rearranged, moving an atom of Hg by 1.5 Å. Its bare levels are that slab's, and the work is measured against it."]}, "run_times": ["structure search with the learned potential PET-MAD and D3 (124 atoms): 479 s on 16 vCPUs (AMD EPYC).", "r²SCAN+rVV10 potentials and edges of a bulk crystal in our DFT code (4 atoms): 4 s on 16 vCPUs (AMD EPYC).", "HSE06 band edges of a bulk crystal in our DFT code (4 atoms): 8 s on 16 vCPUs (AMD EPYC).", "r²SCAN+rVV10 relaxation of a slab in our DFT code, 5 runs (60 to 124 atoms): 36 to 385 s each on 16 vCPUs (AMD EPYC, Intel Xeon).", "r²SCAN+rVV10 single point of a slab in our DFT code, 5 runs (60 to 124 atoms): 16 to 375 s each on 16 vCPUs (AMD EPYC, Intel Xeon)."]}